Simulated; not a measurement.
{"material": "amorphous Si₆₄Al₂₁Ta₁₅ oxynitride with 38% N", "family": "silicate, aluminate and oxynitride glasses", "design": {"Al": 21, "Mg": 0, "Sr": 0, "La": 0, "Y": 0, "Sc": 0, "Ta": 15, "Ti": 0, "nitrogen": 38}, "nominal_atomic_percent": {"Si": 24.1, "Al": 7.91, "Ta": 5.65, "O": 38.65, "N": 23.69}, "method": "One small cell of this glass, which a learned potential quenched from the melt. r²SCAN in the DFT code relaxed the atoms without spin, in a cell whose volume the potential had set, and HSE06 was run on the result. A gap lies between a cell's highest filled and lowest empty levels at Γ, so tail and defect states count. The formation energy is from the elements' crystals and O₂ and N₂ molecules, with no correction. The quench is many orders of magnitude faster than any real melt's, and the glass has no hydrogen or pores, so a deposited film may be denser or lighter. This composition may crystallise, unmix or lose nitrogen when it is really melted.", "check_against_measurements": "None of these values has been checked against measurements.", "atoms_in_the_cell": {"Al": 6, "N": 19, "O": 31, "Si": 19, "Ta": 5}, "shows_crystalline_order": false, "formation_energy_ev_per_atom": -2.126, "r2scan_gap_ev": 2.581, "hse06_gap_ev": 3.52, "relaxation": {"converged": true, "steps": 9, "energy_change_ev": -0.217, "largest_force_left_ev_per_angstrom": 0.023}, "structure_from_the_learned_potential": {"cubic_cell_side_angstrom": 10.11, "positions_angstrom": {"Al": [[8.354, 2.344, 4.301], [5.611, 0.986, 4.169], [5.54, 3.08, 2.71], [6.121, 8.871, 5.73], [0.529, 5.581, 1.72], [8.373, 9.528, 3.41]], "N": [[4.153, 2.04, 3.566], [7.587, 5.85, 7.016], [10.019, 2.202, 7.92], [3.197, 0.656, 1.254], [0.979, 8.89, 9.184], [3.906, 5.826, 3.611], [0.005, 9.377, 4.085], [1.022, 5.318, 3.533], [3.003, 9.367, 7.252], [9.472, 2.501, 0.855], [1.361, 4.528, 0.377], [0.198, 9.938, 1.143], [8.615, 4.117, 4.832], [2.722, 9.985, 4.059], [3.176, 5.467, 5.838], [7.344, 6.524, 10.039], [1.243, 1.458, 5.61], [8.72, 1.175, 5.672], [5.004, 0.559, 9.252]], "O": [[7.797, 8.528, 6.069], [8.783, 1.175, 2.973], [5.997, 4.787, 2.277], [6.652, 2.384, 3.903], [6.673, 9.665, 4.037], [8.175, 8.328, 2.096], [2.902, 2.17, 7.211], [1.239, 4.22, 7.096], [5.618, 2.136, 1.249], [5.892, 4.777, 5.323], [0.351, 9.195, 6.66], [1.591, 6.9, 7.48], [9.051, 7.344, 8.147], [3.809, 5.462, 0.92], [3.227, 5.119, 8.564], [1.95, 8.168, 2.243], [1.308, 1.813, 2.689], [9.383, 6.637, 5.216], [7.612, 9.329, 9.79], [3.585, 2.959, 9.993], [1.97, 7.519, 4.723], [5.086, 0.36, 5.756], [7.423, 3.173, 6.946], [3.566, 8.434, 9.678], [5.752, 8.932, 7.798], [8.84, 4.671, 9.098], [5.25, 7.385, 5.479], [8.874, 5.556, 2.598], [7.522, 1.001, 8.099], [10.062, 6.963, 0.776], [5.568, 7.227, 2.034]], "Si": [[8.54, 7.202, 6.508], [9.529, 5.369, 4.171], [4.389, 1.605, 0.372], [0.014, 0.227, 5.509], [4.708, 5.854, 2.175], [3.004, 4.476, 10.035], [6.576, 10.068, 8.817], [1.556, 8.748, 3.764], [8.449, 1.905, 7.163], [4.228, 9.308, 8.48], [2.367, 5.979, 4.356], [2.33, 5.468, 7.276], [1.495, 8.528, 7.612], [4.711, 5.909, 5.171], [2.836, 1.195, 2.905], [7.372, 4.489, 6.002], [1.306, 2.556, 6.925], [8.088, 6.022, 8.637], [10.05, 1.335, 1.894]], "Ta": [[10.103, 3.417, 9.562], [9.372, 8.567, 0.082], [2.116, 9.211, 0.674], [7.365, 6.616, 1.731], [3.124, 0.682, 5.891]]}}, "structure_relaxed_by_dft": {"cubic_cell_side_angstrom": 10.11, "positions_angstrom": {"Al": [[8.354, 2.346, 4.279], [5.621, 0.952, 4.176], [5.517, 3.079, 2.738], [6.113, 8.844, 5.696], [0.534, 5.588, 1.703], [8.399, 9.555, 3.393]], "N": [[4.144, 2.013, 3.608], [7.6, 5.824, 7.012], [10.0, 2.216, 7.895], [3.178, 0.645, 1.26], [0.976, 8.937, 9.181], [3.905, 5.812, 3.628], [0.016, 9.358, 4.068], [1.01, 5.298, 3.528], [3.011, 9.396, 7.266], [9.528, 2.472, 0.771], [1.341, 4.569, 0.342], [0.218, 9.914, 1.184], [8.599, 4.122, 4.811], [2.721, 9.981, 4.099], [3.152, 5.426, 5.848], [7.389, 6.643, 10.027], [1.266, 1.466, 5.614], [8.734, 1.156, 5.628], [4.991, 0.584, 9.254]], "O": [[7.772, 8.512, 6.093], [8.795, 1.215, 2.929], [5.992, 4.781, 2.318], [6.651, 2.355, 3.891], [6.693, 9.641, 4.011], [8.176, 8.338, 2.093], [2.904, 2.225, 7.171], [1.224, 4.237, 7.239], [5.559, 2.188, 1.244], [5.87, 4.73, 5.344], [0.382, 9.198, 6.633], [1.631, 6.919, 7.493], [9.072, 7.326, 8.123], [3.809, 5.411, 0.959], [3.295, 5.152, 8.577], [2.001, 8.146, 2.284], [1.316, 1.838, 2.693], [9.351, 6.645, 5.178], [7.65, 9.416, 9.815], [3.488, 2.942, 9.971], [1.952, 7.479, 4.742], [5.13, 0.32, 5.765], [7.424, 3.139, 6.925], [3.559, 8.449, 9.693], [5.748, 8.887, 7.877], [8.707, 4.643, 9.156], [5.268, 7.339, 5.483], [8.859, 5.586, 2.569], [7.47, 0.942, 7.987], [10.107, 7.008, 0.792], [5.56, 7.213, 2.007]], "Si": [[8.525, 7.185, 6.487], [9.51, 5.372, 4.138], [4.348, 1.631, 0.36], [0.053, 0.234, 5.472], [4.716, 5.838, 2.195], [2.982, 4.492, 10.031], [6.565, 10.073, 8.826], [1.58, 8.729, 3.798], [8.456, 1.871, 7.136], [4.237, 9.313, 8.496], [2.363, 5.943, 4.361], [2.353, 5.472, 7.312], [1.494, 8.541, 7.622], [4.698, 5.867, 5.193], [2.821, 1.177, 2.935], [7.361, 4.464, 6.002], [1.288, 2.573, 6.922], [8.093, 6.032, 8.633], [10.081, 1.349, 1.869]], "Ta": [[10.096, 3.467, 9.502], [9.389, 8.596, 0.069], [2.138, 9.191, 0.713], [7.364, 6.666, 1.722], [3.151, 0.734, 5.912]]}}, "run_times": ["a learned potential's quench at 7 K/ps in LAMMPS, 4 melts to a run, 4 runs (398 to 404 atoms): 4,246 to 4,411 s each on 4 vCPUs (AMD EPYC).", "a learned potential's quench of 6 small cells in LAMMPS (80 atoms): 305 s on 4 vCPUs (AMD EPYC).", "r²SCAN relaxation, 6 runs (77 to 82 atoms): 25 to 61 s each on 16 vCPUs (AMD EPYC, Intel Xeon).", "r²SCAN single point, 6 runs (77 to 82 atoms): 7 to 12 s each on 16 vCPUs (AMD EPYC, Intel Xeon).", "HSE06 single point, 6 runs (77 to 82 atoms): 13 to 21 s each on 16 vCPUs (AMD EPYC, Intel Xeon)."]}